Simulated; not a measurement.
{"step": "CC(C)O* → CCO* + C*", "face": "Mo(110)", "method": "r²SCAN+rVV10 single points in two plane-wave PAW programs, our DFT code and VASP 6.6.1 (at 600 eV, mostly on its GW or hard potentials, with real-space projectors and from a rough start in RPBE), on a saddle and the minima on its two sides, as rev-vdW-DF2 made them from a learned potential's path. They share the slab of 64 atoms, the k-mesh and the smearing. Both values are without spin, so that they can be compared. rev-vdW-DF2 found no moment at the saddle, though r²SCAN may have a lower, magnetic state. The minima needn't be the lowest states of the reactants and products, and a star marks what is adsorbed. This tests the programs, and says nothing of the functional's own error.", "bonded": {"before": "C to 3 Mo (×2); C to 2 Mo", "top": "C to 4 Mo (×2); C to 2 Mo", "after": "C to 4 Mo; C to 5 Mo"}, "top_above_the_minimum_before_it_eV": {"our DFT code": 0.295, "VASP": 0.299, "difference": "0.004 eV, 1.3% of their mean size"}, "top_above_the_minimum_after_it_eV": {"our DFT code": 1.222, "VASP": 1.213, "difference": "0.009 eV, 0.7% of their mean size"}, "run_times": ["r²SCAN+rVV10 single point on a slab in our DFT code, with a search for lower electronic states, 3 runs (68 atoms): 184 to 205 s each on 16 vCPUs (AMD EPYC)."]}